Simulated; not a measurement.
{"formula": "Tl4RhSbCl12", "space_group": "P4/mmm", "property": "Bader charges", "method": {"name": "r²SCAN+rVV10, with Bader's analysis of the density", "program": "our DFT code", "known_error": "In our tests on over 100 crystals, our DFT code's and VASP's mean charges of an element differed by 0.01 e in the median, and by about 0.3 e at most, in perchlorates, where our DFT code's match a calculation with all the electrons."}, "notes": ["A Bader charge is not an oxidation state: in a salt it's usually smaller, and in an alloy it also counts how the atoms share the space.", "Our own script averages the atoms' charges, and gives any maximum of the density on a bond between two like atoms of a non-metal or metalloid to those atoms.", "The values leave out spin–orbit coupling."], "caution": "The crystal's structure or ground state is in some doubt; see the notes after the results.", "values": {"mean_charges_e": {"Tl": 0.78, "Rh": 1.01, "Sb": 2.34, "Cl": -0.54}, "mean_basin_volumes_Å3": {"Tl": 29.4, "Rh": 12.9, "Sb": 12.1, "Cl": 26.9}}, "structure": {"cell": {"a": 6.86, "c": 9.892}, "sites": [["Tl", "4i", 0, 0.5, 0.2184], ["Rh", "1a", 0, 0, 0], ["Sb", "1d", 0.5, 0.5, 0.5], ["Cl", "2g", 0, 0, 0.2373], ["Cl", "2h", 0.5, 0.5, 0.2566], ["Cl", "4j", 0.2416, 0.2416, 0], ["Cl", "4k", 0.2544, 0.2544, 0.5]], "relaxed_in": "r²SCAN+rVV10", "starting_structure": "a guess, made by putting other elements into another crystal's structure, and relaxing or resizing it with learned potentials"}, "ground_state": {"method": "r²SCAN+rVV10", "program": "our DFT code", "energy_above_hull_meV_per_atom": 0, "magnetic_order": "none"}, "notes_on_the_results": {"notes": ["The remaining notes are on the crystal's structure and ground state.", "In our tests on compounds of Rh, Ir, Pd, Pt or Au with oxygen or a halogen, so narrow a gap in r²SCAN+rVV10 was typically 45 to 65% narrower than HSE06's, which may itself be too wide."]}, "run_times": {"this_property": ["Our DFT code, r²SCAN+rVV10 single point with Bader charges (18 atoms, 96 k-points): 21 s on 4 vCPUs (AMD EPYC)."]}}